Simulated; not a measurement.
{"formula": "Ag2Nb4O7(SeO3)4", "space_group": "P-1", "property": "elastic stiffness", "method": {"name": "r²SCAN, from the stresses under strains of about 1% with the atoms relaxed, at 0 K", "program": "dft", "known_error": "In our tests of r²SCAN on semiconductors and insulators without moments, the bulk modulus was typically 6% from the measured one (167 crystals), and the shear modulus 4%, mostly too high (57)."}, "notes": ["The constants are the independent ones, in Voigt's notation, with x along a and y in the plane of a and b.", "The first three moduli are a polycrystal's, as Hill's means of Reuss's and Voigt's bounds, and they give the sound speeds and the Debye temperature. The hydrostatic bulk modulus is a single crystal's, in the limit of zero pressure. The minimum conductivity is Cahill's estimate of what vibrations alone would carry in the same solid fully disordered, at high temperature, and isn't the crystal's.", "An elastically stable crystal can still have unstable vibrations.", "The remaining notes are on the crystal's structure and ground state.", "r²SCAN puts Cu's and Ag's filled d levels too high, so such a compound's gap is typically 0.8 to 1.5 eV too narrow, and can close."], "values": {"bulk_modulus_GPa": 63.9, "shear_modulus_GPa": 33.7, "young_modulus_GPa": 85.9, "poisson_ratio": 0.28, "elastically_stable": true, "elastic_constants_GPa": {"C11": 124, "C12": 40.2, "C13": 41.0, "C22": 132, "C23": 28.7, "C33": 152, "C44": 24.3, "C55": 30.9, "C66": 32.7, "C14": -2.1, "C15": 0.5, "C16": 9.8, "C24": -2.8, "C25": -1.9, "C26": 25.3, "C34": -22.6, "C35": -3.2, "C36": 15.5, "C45": 7.1, "C46": -2.4, "C56": -1.8}, "density_g_per_cm3": 4.77, "hydrostatic_bulk_modulus_GPa": 58.0, "bulk_modulus_bounds_GPa": [58.0, 69.9], "shear_modulus_bounds_GPa": [29.8, 37.5], "universal_anisotropy_index": 1.5, "bulk_over_shear_modulus": 1.9, "young_moduli_along_x_y_z_GPa": [104, 104, 115], "linear_compressibilities_along_x_y_z_per_TPa": [4.78, 6.66, 5.81], "longitudinal_sound_speed_km_per_s": 4.77, "transverse_sound_speed_km_per_s": 2.66, "mean_sound_speed_km_per_s": 2.96, "debye_temperature_K": 361, "minimum_lattice_thermal_conductivity_W_per_m_K": 0.94}, "structure": {"cell": {"a": 3.951, "b": 10.208, "c": 10.978, "alpha": 73.55, "beta": 89.85, "gamma": 81.72}, "sites": [["Ag", "2i", 0.3037, 0.5556, 0.365], ["Nb", "2i", 0.0703, 0.9461, 0.1812], ["Nb", "2i", 0.1685, 0.686, 0.7978], ["Se", "2i", 0.1552, 0.3238, 0.9154], ["Se", "2i", 0.2059, 0.2121, 0.5115], ["O", "1a", 0, 0, 0], ["O", "2i", 0.0431, 0.8713, 0.8035], ["O", "2i", 0.0668, 0.8566, 0.3749], ["O", "2i", 0.1046, 0.7351, 0.1748], ["O", "2i", 0.1104, 0.7306, 0.611], ["O", "2i", 0.1487, 0.6212, 0.9903], ["O", "2i", 0.1942, 0.4753, 0.8047], ["O", "2i", 0.2386, 0.3626, 0.5392], ["O", "2i", 0.3729, 0.3238, 0.2034], ["O", "2i", 0.4672, 0.0738, 0.8079]], "relaxed_in": "r²SCAN", "starting_structure": "a guess, made by putting other elements into another crystal's structure, and relaxing or resizing it with learned potentials"}, "ground_state": {"method": "r²SCAN", "program": "dft", "energy_above_hull_meV_per_atom": 0, "magnetic_order": "none"}, "run_times": {"this_property": ["r²SCAN relaxation in a fixed cell for the elastic constants, 13 runs (29 atoms, 48 k-points): from 24 s (4 steps) to 55 s (8 steps) on 16 vCPUs (AMD EPYC), summing to 10 min."]}}